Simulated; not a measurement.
{"material": "P-4m2 HgCdTe₂(100) [zincblende (110)] on Pnnm InS(010)", "family": "junctions of semiconductors and insulators", "design": {"substrate": "InS", "film": "HgCdTe2", "fit": 1}, "method": "One abrupt interface between two stoichiometric slabs in vacuum, at 0 K, with the film strained to the substrate. Indices are on the axes of each space group's standard setting. Each crystal was relaxed beforehand in r²SCAN+rVV10 in VASP. The learned potential PET-MAD ranked its faces and endings, and with D3 chose the arrangement, and but for magnetic metals and some other magnets set the film's thinning and inner displacements and each slab's far face, which DFT holds as they are. r²SCAN+rVV10 in our DFT code (PAW, 480 eV, dipole correction) relaxed up to 6 Å on each side of the interface, and the same atoms of each slab alone, for up to three pairs of endings. The values are those of the pair with the highest work of separation less the cost of its two cuts, which is the potential's less what the bare slabs gain in DFT. Band edges are those of the unstrained bulk crystals in HSE06, plus any spin–orbit shift from r²SCAN in VASP, lined up by the atoms' potentials in each slab's middle, and followed to the interface along any field there.", "check_against_measurements": {"summary": "The valence offsets were compared with published measurements on 103 pairs, whatever face was measured, and the conduction offsets on 40, many of them derived from measured gaps. They were 0.91 and 0.93 eV off (root mean square). Half of the valence offsets were within 0.38 eV, but 19 missed by over 1 eV, and the worst by 3.9 eV. Sorted afterwards, those with a face that is said to be made neutral by a partly filled plane, or with a warning of a field, did no better than predicting no change, and those with a gap of over 6 eV were about 1.2 eV off. The work and the dipole are unchecked. About a fifth of the library was added after this comparison: most of its magnets, ordered alloys and semimetals, every crystal of over 24 atoms, and those with Pr, Nd or a noble gas.", "properties": {"valence offset": {"bar": "missed, with a mean error in a change of 0.92 eV, against a bar of 0.35 and 1.76 for predicting no change", "least_change_taken_as_resolved": "0.95 eV"}, "conduction offset": {"bar": "missed, with a mean error in a change of 0.70 eV, against a bar of 0.35 and 1.42 for predicting no change", "least_change_taken_as_resolved": "0.95 eV"}}}, "warnings": ["Spin–orbit coupling may close or invert HgCdTe₂'s gap, which these edges don't allow for, so they may be out by a few tenths of an eV.", "Under this face, HgCdTe₂'s ordered cell has planes with unlike shares of Hg and Cd, where a random alloy's are alike. So its bare levels and the values belong to this ordering and ending, and needn't be the alloy's.", "HgCdTe₂ is a small ordered cell, which stands for a crystal whose mixed atoms are usually disordered. Its gap and band edges may differ from a random one's by a few tenths of an eV.", "Nothing tests how far the two crystals would react in time, or whether this interface could be grown. Other faces, endings or oxygen contents can give very different values."], "substrate": {"formula": "InS", "space_group": "Pnnm", "lattice_lengths_A": [4.488, 10.7, 3.954], "face": "(010)", "cells_in_the_ending": 1, "outer_planes_before_relaxing": "S, In at 0.4 Å, In at 2.9 Å", "on_the_relaxed_bare_face": "each element's outermost atom lies at a depth of 0.0 Å for S and 1.0 Å for In", "hse06_gap_eV": 1.89, "r2scan_rvv10_gap_without_spin_orbit_coupling_eV": 1.48, "spin_orbit_coupling_included": true, "bare_ionisation_energy_eV": 6.91, "bare_electron_affinity_eV": 5.02}, "film": {"formula": "HgCdTe2", "space_group": "P-4m2", "lattice_lengths_A": [4.609, 4.609, 6.555], "face": "(100)", "cells_in_the_ending": 1, "outer_planes_before_relaxing": "CdTe, HgTe at 2.3 Å", "on_the_relaxed_bare_face": "each element's outermost atom lies at a depth of 0.0 Å for Te, 0.9 Å for Cd and 2.4 Å for Hg", "note": "The lattice lengths are the unstrained crystal's, and the bare levels the strained film's.", "hse06_gap_eV": 0.43, "r2scan_rvv10_gap_without_spin_orbit_coupling_eV": 0.29, "spin_orbit_coupling_included": true, "bare_ionisation_energy_eV": 5.08, "bare_electron_affinity_eV": 4.64}, "fit": "3 cells of HgCdTe₂(100) on 5 of InS(010), with [010] along [100], in 88.7 Å² and 160 atoms; the film is strained by +0.5% and −2.6% in the plane and +0.7% along its normal", "values": {"valence_offset_eV": 0.67, "conduction_offset_eV": -0.79, "work_of_separation_J_per_m2": 0.5, "shortest_distance_across_A": 2.54, "interface_dipole_eV": -1.16, "alignment": "straddling (type I), with the lower conduction edge in HgCdTe₂ and the higher valence edge in HgCdTe₂"}, "standard_errors": {}, "definitions": {"valence_offset_eV": "The film's valence edge less the substrate's.", "conduction_offset_eV": "The film's conduction edge less the substrate's.", "work_of_separation_J_per_m2": "The energy to part the interface into two relaxed slabs, with the film still strained.", "shortest_distance_across_A": "The shortest distance between an atom of the substrate and one of the film.", "interface_dipole_eV": "How far joining raises the film's levels against the substrate's, from where a common vacuum level puts them."}, "search": ["the learned potential PET-MAD, with D3's dispersion, relaxed 32 placings of 2 pairs of endings, and has a work of separation of 0.50 J/m² for this one", "InS ends, before relaxing and in one cell of its face, in S, In at 0.4 Å, In at 2.9 Å", "HgCdTe₂ ends, before relaxing and in one cell of its face, in CdTe, HgTe at 2.3 Å", "HgCdTe₂'s indices are on its ordered cell's axes, and its (100) is the (110) face of its parent zincblende"], "other_endings": ["in the same DFT with HgCdTe₂ ending in HgTe, CdTe at 2.3 Å, which ranks 0.15 J/m² behind: valence offset +0.54 eV, conduction offset −0.92 eV, dipole −1.16 eV and work of separation 0.34 J/m², with a bare ionisation energy of 5.21 eV for HgCdTe₂ and Hg–S nearest across (its joined cell's furthest atom, of In, moved 0.62 Å)"], "bonding": "shortest distance across 2.54 Å (Cd–S, the film's atom first); contacts within 1.17 times their covalent radii and 0.7 Å of both atoms' shortest: Cd–S 3.4 per nm² at 2.54–2.60 Å, Te–In 3.4 per nm² at 2.94–2.97 Å", "structure": {"cell_A": [[0.0, 4.488, 0.0], [-19.772, 0.0, 0.0], [0.0, 0.0, 64.0]], "symbols": "S In In S S In In S S In In S S In In S S In In S S In In S S In In S S In In S S In In S S In In S S In In S S In In S S In In S S In In S S In In S S In In S S In In S S In In S S In In S S In In S S In In S S In In S S In In S S In In S S In In S Hg Te Cd Te Hg Te Cd Te Hg Te Cd Te Hg Te Cd Te Hg Te Cd Te Hg Te Cd Te Hg Te Cd Te Hg Te Cd Te Hg Te Cd Te Hg Te Cd Te Hg Te Cd Te Hg Te Cd Te Hg Te Cd Te Hg Te Cd Te Hg Te Cd Te", "substrate_atoms": 100, "positions_from_the_learned_potential_A": [[-13.86, 1.84, 7.63], [-15.84, 0.79, 8.61], [-15.82, 3.92, 11.04], [-13.84, 2.33, 11.38], [-15.82, 0.08, 13.47], [-13.84, 1.68, 13.83], [-13.84, 2.8, 16.38], [-15.82, 4.4, 16.74], [-13.84, 2.16, 18.82], [-15.82, 0.56, 19.18], [-15.82, 3.93, 21.73], [-13.84, 2.33, 22.09], [-15.82, 0.08, 24.17], [-13.84, 1.68, 24.53], [-13.84, 2.8, 27.08], [-15.82, 4.4, 27.44], [-13.81, 2.16, 29.5], [-15.82, 0.65, 29.82], [-15.7, 3.7, 32.12], [-13.98, 2.21, 32.92], [-9.9, 1.84, 7.63], [-11.88, 0.79, 8.61], [-11.86, 3.92, 11.04], [-9.89, 2.33, 11.38], [-11.86, 0.08, 13.47], [-9.89, 1.68, 13.83], [-9.89, 2.8, 16.38], [-11.86, 4.4, 16.74], [-9.89, 2.16, 18.82], [-11.86, 0.56, 19.18], [-11.86, 3.93, 21.73], [-9.89, 2.33, 22.09], [-11.86, 0.08, 24.17], [-9.89, 1.68, 24.53], [-9.89, 2.8, 27.08], [-11.86, 4.4, 27.44], [-9.88, 2.11, 29.56], [-11.86, 0.5, 29.94], [-12.03, 3.78, 32.5], [-9.83, 2.48, 33.06], [-5.95, 1.84, 7.63], [-7.93, 0.79, 8.61], [-7.91, 3.92, 11.04], [-5.93, 2.33, 11.38], [-7.91, 0.08, 13.47], [-5.93, 1.68, 13.83], [-5.93, 2.8, 16.38], [-7.91, 4.4, 16.74], [-5.93, 2.16, 18.82], [-7.91, 0.56, 19.18], [-7.91, 3.93, 21.73], [-5.93, 2.33, 22.09], [-7.91, 0.08, 24.17], [-5.93, 1.68, 24.53], [-5.93, 2.8, 27.08], [-7.91, 4.4, 27.44], [-5.97, 2.15, 29.51], [-7.92, 0.49, 29.95], [-7.74, 3.87, 32.59], [-5.61, 2.31, 32.74], [-1.99, 1.84, 7.63], [-3.97, 0.79, 8.61], [-3.95, 3.92, 11.04], [-1.98, 2.33, 11.38], [-3.95, 0.08, 13.47], [-1.98, 1.68, 13.83], [-1.98, 2.8, 16.38], [-3.95, 4.4, 16.74], [-1.98, 2.16, 18.82], [-3.95, 0.56, 19.18], [-3.95, 3.93, 21.73], [-1.98, 2.33, 22.09], [-3.95, 0.08, 24.17], [-1.98, 1.68, 24.53], [-1.98, 2.8, 27.08], [-3.95, 4.4, 27.44], [-1.95, 2.18, 29.54], [-3.97, 0.66, 29.81], [-3.64, 3.63, 32.02], [-1.93, 2.46, 33.22], [-17.81, 1.84, 7.63], [-0.02, 0.79, 8.61], [-19.77, 3.92, 11.04], [-17.79, 2.33, 11.38], [0.0, 0.08, 13.47], [-17.79, 1.68, 13.83], [-17.79, 2.8, 16.38], [0.0, 4.4, 16.74], [-17.79, 2.16, 18.82], [0.0, 0.56, 19.18], [0.0, 3.93, 21.73], [-17.79, 2.33, 22.09], [0.0, 0.08, 24.17], [-17.79, 1.68, 24.53], [-17.79, 2.8, 27.08], [0.0, 4.4, 27.44], [-17.82, 2.17, 29.53], [-19.77, 0.51, 29.96], [-0.02, 3.99, 32.63], [-17.69, 2.5, 32.96], [-1.84, 0.14, 55.53], [-16.41, 2.38, 56.37], [-17.77, 2.39, 53.9], [-19.49, 0.15, 53.78], [-1.39, 0.15, 51.5], [-16.28, 2.4, 51.49], [-17.87, 2.43, 49.17], [-19.55, 0.19, 49.18], [-1.39, 0.15, 46.86], [-16.28, 2.4, 46.85], [-17.87, 2.43, 44.53], [-19.55, 0.19, 44.54], [-1.39, 0.15, 42.22], [-16.28, 2.4, 42.21], [-17.87, 2.43, 39.89], [-19.55, 0.19, 39.89], [-1.54, 0.11, 37.59], [-16.08, 2.39, 37.6], [-17.86, 2.62, 35.52], [-19.56, 0.37, 35.39], [-15.03, 0.14, 55.53], [-9.82, 2.38, 56.37], [-11.18, 2.39, 53.9], [-12.9, 0.15, 53.78], [-14.57, 0.15, 51.5], [-9.69, 2.4, 51.49], [-11.28, 2.43, 49.17], [-12.96, 0.19, 49.18], [-14.57, 0.15, 46.86], [-9.69, 2.4, 46.85], [-11.28, 2.43, 44.53], [-12.96, 0.19, 44.54], [-14.57, 0.15, 42.22], [-9.69, 2.4, 42.21], [-11.28, 2.43, 39.89], [-12.96, 0.19, 39.89], [-14.36, 0.12, 37.38], [-9.56, 1.94, 37.83], [-10.76, 2.39, 35.43], [-12.43, 0.15, 35.27], [-8.44, 0.14, 55.53], [-3.23, 2.38, 56.37], [-4.59, 2.39, 53.9], [-6.31, 0.15, 53.78], [-7.98, 0.15, 51.5], [-3.1, 2.4, 51.49], [-4.69, 2.43, 49.17], [-6.37, 0.19, 49.18], [-7.98, 0.15, 46.86], [-3.1, 2.4, 46.85], [-4.69, 2.43, 44.53], [-6.37, 0.19, 44.54], [-7.98, 0.15, 42.22], [-3.1, 2.4, 42.21], [-4.69, 2.43, 39.89], [-6.37, 0.19, 39.89], [-7.93, 4.07, 37.73], [-3.29, 2.39, 37.42], [-5.14, 2.56, 35.3], [-6.91, 0.29, 35.26]], "relaxed_positions_A": [[-13.86, 1.84, 7.63], [-15.84, 0.79, 8.61], [-15.82, 3.92, 11.04], [-13.84, 2.33, 11.38], [-15.82, 0.08, 13.47], [-13.84, 1.68, 13.83], [-13.84, 2.8, 16.38], [-15.82, 4.4, 16.74], [-13.84, 2.16, 18.82], [-15.82, 0.56, 19.18], [-15.82, 3.93, 21.73], [-13.84, 2.33, 22.09], [-15.82, 0.08, 24.17], [-13.84, 1.68, 24.53], [-13.84, 2.8, 27.08], [-15.82, 4.4, 27.44], [-13.81, 2.17, 29.51], [-15.82, 0.66, 29.81], [-15.71, 3.66, 32.08], [-13.99, 2.21, 32.95], [-9.9, 1.84, 7.63], [-11.88, 0.79, 8.61], [-11.86, 3.92, 11.04], [-9.89, 2.33, 11.38], [-11.86, 0.08, 13.47], [-9.89, 1.68, 13.83], [-9.89, 2.8, 16.38], [-11.86, 4.4, 16.74], [-9.89, 2.16, 18.82], [-11.86, 0.56, 19.18], [-11.86, 3.93, 21.73], [-9.89, 2.33, 22.09], [-11.86, 0.08, 24.17], [-9.89, 1.68, 24.53], [-9.89, 2.8, 27.08], [-11.86, 4.4, 27.44], [-9.88, 2.12, 29.56], [-11.86, 0.5, 29.93], [-12.04, 3.76, 32.47], [-9.83, 2.47, 33.07], [-5.95, 1.84, 7.63], [-7.93, 0.79, 8.61], [-7.91, 3.92, 11.04], [-5.93, 2.33, 11.38], [-7.91, 0.08, 13.47], [-5.93, 1.68, 13.83], [-5.93, 2.8, 16.38], [-7.91, 4.4, 16.74], [-5.93, 2.16, 18.82], [-7.91, 0.56, 19.18], [-7.91, 3.93, 21.73], [-5.93, 2.33, 22.09], [-7.91, 0.08, 24.17], [-5.93, 1.68, 24.53], [-5.93, 2.8, 27.08], [-7.91, 4.4, 27.44], [-5.97, 2.16, 29.51], [-7.92, 0.49, 29.94], [-7.73, 3.85, 32.58], [-5.61, 2.3, 32.74], [-1.99, 1.84, 7.63], [-3.97, 0.79, 8.61], [-3.95, 3.92, 11.04], [-1.98, 2.33, 11.38], [-3.95, 0.08, 13.47], [-1.98, 1.68, 13.83], [-1.98, 2.8, 16.38], [-3.95, 4.4, 16.74], [-1.98, 2.16, 18.82], [-3.95, 0.56, 19.18], [-3.95, 3.93, 21.73], [-1.98, 2.33, 22.09], [-3.95, 0.08, 24.17], [-1.98, 1.68, 24.53], [-1.98, 2.8, 27.08], [-3.95, 4.4, 27.44], [-1.94, 2.18, 29.55], [-3.97, 0.67, 29.8], [-3.64, 3.59, 31.97], [-1.95, 2.47, 33.26], [-17.81, 1.84, 7.63], [-0.02, 0.79, 8.61], [-19.77, 3.92, 11.04], [-17.79, 2.33, 11.38], [0.0, 0.08, 13.47], [-17.79, 1.68, 13.83], [-17.79, 2.8, 16.38], [0.0, 4.4, 16.74], [-17.79, 2.16, 18.82], [0.0, 0.56, 19.18], [0.0, 3.93, 21.73], [-17.79, 2.33, 22.09], [0.0, 0.08, 24.17], [-17.79, 1.68, 24.53], [-17.79, 2.8, 27.08], [0.0, 4.4, 27.44], [-17.83, 2.18, 29.54], [-19.76, 0.49, 29.96], [-0.02, 3.96, 32.62], [-17.69, 2.49, 32.97], [-1.85, 0.15, 55.53], [-16.42, 2.4, 56.37], [-17.78, 2.41, 53.9], [-19.49, 0.16, 53.78], [-1.39, 0.17, 51.5], [-16.29, 2.41, 51.5], [-17.88, 2.45, 49.18], [-19.56, 0.2, 49.18], [-1.39, 0.17, 46.86], [-16.29, 2.41, 46.85], [-17.88, 2.45, 44.53], [-19.56, 0.2, 44.54], [-1.39, 0.17, 42.22], [-16.29, 2.41, 42.21], [-17.88, 2.45, 39.89], [-19.56, 0.2, 39.89], [-1.55, 0.1, 37.58], [-16.07, 2.38, 37.61], [-17.85, 2.62, 35.52], [-19.54, 0.36, 35.42], [-15.03, 0.15, 55.53], [-9.83, 2.4, 56.37], [-11.19, 2.41, 53.9], [-12.9, 0.16, 53.78], [-14.58, 0.17, 51.5], [-9.69, 2.41, 51.5], [-11.29, 2.45, 49.18], [-12.97, 0.2, 49.18], [-14.58, 0.17, 46.86], [-9.69, 2.41, 46.85], [-11.29, 2.45, 44.53], [-12.97, 0.2, 44.54], [-14.58, 0.17, 42.22], [-9.69, 2.41, 42.21], [-11.29, 2.45, 39.89], [-12.97, 0.2, 39.89], [-14.35, 0.11, 37.36], [-9.57, 1.91, 37.86], [-10.74, 2.41, 35.44], [-12.41, 0.15, 35.29], [-8.44, 0.15, 55.53], [-3.24, 2.4, 56.37], [-4.6, 2.41, 53.9], [-6.31, 0.16, 53.78], [-7.99, 0.17, 51.5], [-3.1, 2.41, 51.5], [-4.7, 2.45, 49.18], [-6.38, 0.2, 49.18], [-7.99, 0.17, 46.86], [-3.1, 2.41, 46.85], [-4.7, 2.45, 44.53], [-6.38, 0.2, 44.54], [-7.99, 0.17, 42.22], [-3.1, 2.41, 42.21], [-4.7, 2.45, 39.89], [-6.38, 0.2, 39.89], [-7.93, 4.03, 37.72], [-3.29, 2.38, 37.43], [-5.14, 2.54, 35.28], [-6.89, 0.27, 35.27]], "largest_force_eV_per_A": 0.039}, "run_times": ["structure search with the learned potential PET-MAD and D3 (160 atoms): 268 s on 16 vCPUs (AMD EPYC).", "r²SCAN+rVV10 potentials and edges of a bulk crystal in our DFT code, 2 runs (4 to 8 atoms): 4 to 10 s each on 16 vCPUs (AMD EPYC, Intel Xeon).", "HSE06 band edges of a bulk crystal in our DFT code, 2 runs (4 to 8 atoms): 8 s each on 16 vCPUs (AMD EPYC).", "r²SCAN+rVV10 relaxation of a slab in our DFT code, 5 runs (60 to 160 atoms): 124 to 747 s each on 16 vCPUs (AMD EPYC).", "r²SCAN+rVV10 single point of a slab in our DFT code, 2 runs (160 atoms): 344 to 364 s each on 60 vCPUs (Intel Xeon).", "r²SCAN+rVV10 single point of a slab in our DFT code, 3 runs (60 to 100 atoms): 80 to 131 s each on 16 vCPUs (AMD EPYC)."]}